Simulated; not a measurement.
{"formula": "Y5InSn2", "space_group": "I4/mcm", "property": "Bader charges", "method": {"name": "r²SCAN, with Bader's analysis of the density", "program": "our DFT code", "known_error": "In our tests on over 100 crystals, our DFT code's and VASP's mean charges of an element differed by 0.01 e in the median, and by about 0.3 e at most, in perchlorates, where our DFT code's match a calculation with all the electrons."}, "notes": ["Sites are numbered by element in the order of the structure's list, and are given only where an element's atoms differ by 0.05 e or more.", "A Bader charge is not an oxidation state: in a salt it's usually smaller, and in an alloy it also counts how the atoms share the space.", "Our own script averages the atoms' charges, and gives any maximum of the density on a bond between two like atoms of a non-metal or metalloid to those atoms.", "Electrons between the atoms, as in an electride, count as an atom's unless the density has a maximum there.", "The values leave out spin–orbit coupling."], "structure": {"cell": {"a": 8.131, "c": 14.049}, "sites": [["Y", "4c", 0, 0, 0], ["Y", "16l", 0.1603, 0.6603, 0.1475], ["In", "4a", 0, 0, 0.25], ["Sn", "8h", 0.3586, 0.8586, 0]], "relaxed_in": "r²SCAN", "starting_structure": "a guess, made by putting other elements into a known structure and scaling its cell"}, "values": {"mean_charges_e": {"Y": 1.39, "In": -2.52, "Sn": -2.08}, "charges_of_unlike_sites_e": {"Y1": 1.49, "Y2": 1.36}, "mean_basin_volumes_Å3": {"Y": 20.3, "In": 48.7, "Sn": 39.4}, "electrons_outside_the_atoms_per_formula_unit": 0.26}, "ground_state": {"method": "r²SCAN", "program": "our DFT code", "energy_above_hull_meV_per_atom": 62, "magnetic_order": "none"}, "notes_on_the_results": {"notes": ["The density has maxima away from the nuclei, whose 0.26 electrons per formula unit belong to no atom."]}, "run_times": {"this_property": ["Our DFT code, r²SCAN single point with Bader charges (16 atoms, 200 k-points): 85 s on 4 vCPUs (Intel Xeon)."]}}